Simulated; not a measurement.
{"subject": "Diffusion of F along the Σ5 (310)[001] symmetric tilt boundary of Ir (fcc)", "series": ["Solutes and the host's own atoms diffusing along the Σ5 (310)[001] symmetric tilt boundary of Ir (fcc), in which the moving element changes", "Diffusion of F along grain boundaries of Ir (fcc), in which the boundary changes", "Diffusion of F along the Σ5 (310)[001] symmetric tilt boundary of metals, in which the host changes"], "method": "Plane-wave PAW r²SCAN, at a cutoff of 570 eV, with no spin–orbit coupling, zero-point energy, tunnelling or entropy. The periodic cell has 176 sites and one defect, 9.8 Å from its images. Its size is fixed, as are the atoms at its second boundary, 13.8 Å away. The perfect crystal's cell has 108 sites, and meshes that are about as dense. A learned potential proposed the defect's forms and the hops between them, some of several atoms at once, within about 4.5 Å of the boundary. An optimiser of ours then relaxed on r²SCAN's forces the forms that might be lowest, and the forms and saddles of the lowest routes, aiming at 0.03 eV/Å, on 4 k-points and with a Gaussian smearing of 0.25 eV. Those runs had no spin. It passed by those of the host's hops that the potential, corrected by the case's DFT results, put about 0.3 eV or more under their route's top. Hops in which atoms pass from site to site in a ring round the cell were left out. Each relaxed hop was traced from end to end, in steps that move no atom by more than about 1 Å, so a short one may have no points but its ends and its top. No frequencies were calculated. Each energy is a single point on 23 k-points, with a search for lower electronic states, extrapolated from a smearing of 0.15 eV. There the program solves a few k-points and interpolates to the rest, and the search's trials take a coarser mesh. The other methods are such single points on r²SCAN's deciding structures, on 23 k-points, scaled to their own volume of Ir: PBEsol (510 eV, lengths × 0.9959) and RPBE (510 eV, lengths × 1.011). Lengths, charges and moments are r²SCAN's. A route is a chain of hops that carries F on without end, at least partly along the named direction, and its migration barrier is its highest point over that defect's lowest form. A guest and its vacancy or extra atom travel together, within about half the cell's width, so routes on which they part are left out. Each activation energy counts from the lowest state in its own cell, so where the boundary binds the mover it can have a higher one than the crystal and still carry more. An activation energy adds the cost of forming that defect from the lowest state of F in the same cell, with the host's atoms taken from or given to the perfect crystal.", "known_errors": "In random cases without a gap, a second search, twice as hard and on another potential, changed the easiest direction's value by 0.03 eV on average (2% of the mean value), and by over 0.1 eV in 4 of 32, and the other direction's by 0.02 eV on average (1% of the mean value), and by over 0.1 eV in 3 of 32. In tests, mostly of metals' grain boundaries, a new search in a cell of about twice the area changed the easiest direction's value by 0.15 eV on average (8% of the mean value), and by over 0.1 eV in 7 of 12, and the other direction's by 0.13 eV on average (6% of the mean value), and by over 0.1 eV in 3 of 11. One ordered boundary or interface at 0 K isn't a real one, which is more disordered and has many routes.", "lab_check": "This sort missed its lab check, of activation energies in metals. Differences between guests in one metal were off by 0.41 eV, or 148% of their measured size. Differences between metals' self-diffusion were off by 0.50 eV, or 54% of their measured size. Most guests' measurements are of the triple product, which includes segregation, and were compared with the route's top over the guest in the perfect crystal. The median of three of our higher-energy boundaries stood for a polycrystal. Each was taken in its easiest direction, though a real polycrystal needs the harder ones too.", "clean_boundary": {"method": "r²SCAN", "crystal": "fcc", "sigma": 5, "disorientation_deg": 36.87, "energy_J_m2": 1.66, "excess_volume_A": 0.41, "work_of_separation_J_m2": 5.01, "roomiest_hole_radius_A": 2.13, "roomiest_hole_radius_in_the_bulk_A": 1.92, "repeat_in_coincidence_cells": 1, "found_by": "A search of 1,660 trials on interatomic potentials, ranked by the learned PET-MAD, varied the grains' slide, the boundary's number of atoms and its repeat, at the crystal's composition. r²SCAN relaxed the lowest candidates, and this is the lowest of those that ended soundly, or the simplest that ties with it."}, "in_the_perfect_crystal": [{"defect": "F on a site", "searched": {"PET-MAD": {"starts": 5, "forms": 2}, "r²SCAN": {"forms": 1}}, "forms": [{"form": "A", "F": {"neighbours_A": {"Ir": [2.34, 2.34, 2.34]}, "next_atom_beyond_those_A": 2.79, "Voronoi_volume_A3": 14.2, "from_the_nearest_Ir_site_A": 0.56, "Bader_charge_e": -0.66}, "over_the_lowest_form_eV": {"r²SCAN": 0.0}}], "lowest_form_over_the_lowest_state_of_F_here_eV": {"r²SCAN": 0.0, "PBEsol": 0.0, "RPBE": 0.0}}, {"defect": "F in place of Ir, with one Ir vacancy", "searched": {"PET-MAD": {"starts": 24, "forms": 6, "paths": 113}, "r²SCAN": {"forms": 1, "paths": 1, "further_tops_looked_at": 3}}, "forms": [{"form": "A", "F": {"neighbours_A": {"Ir": [2.09, 2.09]}, "next_atom_beyond_those_A": 2.74, "Voronoi_volume_A3": 17.2, "from_the_nearest_Ir_site_A": 1.43, "Bader_charge_e": -0.64}, "emptiest_Ir_site_before_it_was_emptied": {"neighbours_A": {"Ir": [2.72, 2.72, 2.72, 2.72, 2.72, 2.72, 2.72, 2.72, 2.72, 2.72, 2.72, 2.72]}, "next_atom_beyond_those_A": 3.84, "Voronoi_volume_A3": 14.2}, "nearest_atom_to_that_site_now_A": 1.43, "F_to_that_A": 1.43, "over_the_lowest_form_eV": {"r²SCAN": 0.0}}], "lowest_form_over_the_lowest_state_of_F_here_eV": {"r²SCAN": 0.3, "PBEsol": 0.64, "RPBE": 0.31}, "main_hops": [{"hop": 1, "between_forms": ["A", "A"], "atoms_that_move_A": [["Ir", 2.79], ["F", 1.5]], "F_at_the_top": {"neighbours_A": {"Ir": [2.04]}, "next_atom_beyond_those_A": 2.57, "Voronoi_volume_A3": 13.5, "Bader_charge_e": -0.67}, "top_over_its_two_ends_eV": {"r²SCAN": [2.64, 2.64]}, "top_over_the_lowest_form_eV": {"r²SCAN": 2.64}}], "lowest_route_in_any_direction": {"hops_in_a_repeat": 4, "repeat_A": 2.72, "highest_hop": 1, "migration_barrier_eV": {"r²SCAN": 2.64, "PBEsol": 2.63, "RPBE": 2.5}}}, {"defect": "F as an interstitial", "searched": {"PET-MAD": {"starts": 23, "forms": 2, "paths": 10}, "r²SCAN": {"forms": 1, "paths": 2, "further_tops_looked_at": 2}}, "forms": [{"form": "A", "F": {"neighbours_A": {"Ir": [2.01, 2.01, 2.01, 2.01]}, "next_atom_beyond_those_A": 3.17, "Voronoi_volume_A3": 11.3, "Bader_charge_e": -0.66}, "over_the_lowest_form_eV": {"r²SCAN": 0.0}}], "lowest_form_over_the_lowest_state_of_F_here_eV": {"r²SCAN": 2.28, "PBEsol": 2.54, "RPBE": 2.42}, "main_hops": [{"hop": 1, "between_forms": ["A", "A"], "atoms_that_move_A": [["F", 1.92]], "F_at_the_top": {"neighbours_A": {"Ir": [1.98, 2.0, 2.21, 2.22, 2.44, 2.45]}, "next_atom_beyond_those_A": 2.9, "Voronoi_volume_A3": 10.4, "Bader_charge_e": -0.69}, "top_over_its_two_ends_eV": {"r²SCAN": [1.59, 1.59]}, "top_over_the_lowest_form_eV": {"r²SCAN": 1.59}}], "lowest_route_in_any_direction": {"hops_in_a_repeat": 2, "repeat_A": 2.72, "highest_hop": 1, "migration_barrier_eV": {"r²SCAN": 1.59, "PBEsol": 1.3, "RPBE": 1.27}}}], "at_the_boundary": [{"defect": "F on a site", "searched": {"PET-MAD": {"starts": 23, "forms": 7}, "r²SCAN": {"forms": 1}}, "forms": [{"form": "A", "F": {"height_A": 0.41, "neighbours_A": {"Ir": [2.24, 2.27]}, "next_atom_beyond_those_A": 2.79, "Voronoi_volume_A3": 17.0, "from_the_nearest_Ir_site_A": 0.8, "Bader_charge_e": -0.66}, "over_the_lowest_form_eV": {"r²SCAN": 0.0}}], "lowest_form_over_the_lowest_state_of_F_here_eV": {"r²SCAN": 0.0, "PBEsol": 0.03, "RPBE": 0.0}}, {"defect": "F in place of Ir, with one Ir vacancy", "searched": {"PET-MAD": {"starts": 169, "forms": 192, "paths": 988}, "r²SCAN": {"forms": 18, "paths": 14, "further_tops_looked_at": 13}}, "forms": [{"form": "A", "F": {"height_A": 1.08, "neighbours_A": {"Ir": [2.02]}, "next_atom_beyond_those_A": 2.56, "Voronoi_volume_A3": 19.1, "from_the_nearest_Ir_site_A": 1.1, "Bader_charge_e": -0.66}, "emptiest_Ir_site_before_it_was_emptied": {"height_A": 1.81, "neighbours_A": {"Ir": [2.5, 2.64, 2.65, 2.65, 2.67, 2.68, 2.71, 2.71, 2.74, 2.74]}, "next_atom_beyond_those_A": 3.69, "Voronoi_volume_A3": 14.9}, "nearest_atom_to_that_site_now_A": 1.7, "F_to_that_A": 1.7, "over_the_lowest_form_eV": {"r²SCAN": 0.0}}, {"form": "B", "F": {"height_A": 0.19, "neighbours_A": {"Ir": [2.01]}, "next_atom_beyond_those_A": 2.43, "Voronoi_volume_A3": 19.8, "from_the_nearest_Ir_site_A": 1.31, "Bader_charge_e": -0.65}, "emptiest_Ir_site_before_it_was_emptied": {"height_A": 1.09, "neighbours_A": {"Ir": [2.72, 2.72, 2.72, 2.74, 2.74, 2.74, 2.77, 2.77, 2.78, 2.78]}, "next_atom_beyond_those_A": 3.46, "Voronoi_volume_A3": 16.6}, "nearest_atom_to_that_site_now_A": 1.74, "F_to_that_A": 1.74, "over_the_lowest_form_eV": {"r²SCAN": 0.07}}, {"form": "C", "F": {"height_A": 0.41, "neighbours_A": {"Ir": [2.22, 2.28]}, "next_atom_beyond_those_A": 2.76, "Voronoi_volume_A3": 17.2, "from_the_nearest_Ir_site_A": 0.79, "Bader_charge_e": -0.66}, "emptiest_Ir_site_before_it_was_emptied": {"height_A": 1.81, "neighbours_A": {"Ir": [2.5, 2.64, 2.65, 2.65, 2.67, 2.68, 2.71, 2.71, 2.74, 2.74]}, "next_atom_beyond_those_A": 3.69, "Voronoi_volume_A3": 14.9}, "nearest_atom_to_that_site_now_A": 2.29, "F_to_that_A": 5.24, "over_the_lowest_form_eV": {"r²SCAN": 0.51}}, {"form": "D", "F": {"height_A": 0.02, "neighbours_A": {"Ir": [2.07, 2.11]}, "next_atom_beyond_those_A": 2.7, "Voronoi_volume_A3": 17.9, "from_the_nearest_Ir_site_A": 1.37, "Bader_charge_e": -0.65}, "emptiest_Ir_site_before_it_was_emptied": {"height_A": 1.81, "neighbours_A": {"Ir": [2.5, 2.64, 2.65, 2.65, 2.67, 2.68, 2.71, 2.71, 2.74, 2.74]}, "next_atom_beyond_those_A": 3.69, "Voronoi_volume_A3": 14.9}, "nearest_atom_to_that_site_now_A": 2.33, "F_to_that_A": 2.33, "over_the_lowest_form_eV": {"r²SCAN": 0.64}}, {"form": "E", "F": {"height_A": 0.03, "neighbours_A": {"Ir": [2.07, 2.19, 2.48, 2.72]}, "next_atom_beyond_those_A": 3.11, "Voronoi_volume_A3": 16.9, "from_the_nearest_Ir_site_A": 0.91, "Bader_charge_e": -0.66}, "emptiest_Ir_site_before_it_was_emptied": {"height_A": 1.09, "neighbours_A": {"Ir": [2.72, 2.72, 2.72, 2.74, 2.74, 2.74, 2.77, 2.77, 2.78, 2.78]}, "next_atom_beyond_those_A": 3.46, "Voronoi_volume_A3": 16.6}, "nearest_atom_to_that_site_now_A": 2.67, "F_to_that_A": 3.35, "over_the_lowest_form_eV": {"r²SCAN": 0.94}}, {"form": "F", "F": {"height_A": 0.44, "neighbours_A": {"Ir": [2.07]}, "next_atom_beyond_those_A": 2.5, "Voronoi_volume_A3": 18.4, "from_the_nearest_Ir_site_A": 1.24, "Bader_charge_e": -0.67}, "emptiest_Ir_site_before_it_was_emptied": {"height_A": 1.81, "neighbours_A": {"Ir": [2.5, 2.64, 2.65, 2.65, 2.67, 2.68, 2.71, 2.71, 2.74, 2.74]}, "next_atom_beyond_those_A": 3.69, "Voronoi_volume_A3": 14.9}, "nearest_atom_to_that_site_now_A": 1.62, "F_to_that_A": 1.62, "host_atoms_well_off_their_sites": 2, "over_the_lowest_form_eV": {"r²SCAN": 1.22}}, {"form": "G", "F": {"height_A": 0.87, "neighbours_A": {"Ir": [2.15, 2.2]}, "next_atom_beyond_those_A": 2.84, "Voronoi_volume_A3": 17.4, "from_the_nearest_Ir_site_A": 0.79, "Bader_charge_e": -0.65}, "emptiest_Ir_site_before_it_was_emptied": {"height_A": 2.32, "neighbours_A": {"Ir": [2.63, 2.63, 2.7, 2.7, 2.71, 2.71, 2.72, 2.72, 2.72, 2.75, 2.75]}, "next_atom_beyond_those_A": 3.46, "Voronoi_volume_A3": 14.8}, "nearest_atom_to_that_site_now_A": 1.7, "F_to_that_A": 2.21, "host_atoms_well_off_their_sites": 1, "over_the_lowest_form_eV": {"r²SCAN": 1.37}}, {"form": "H", "F": {"height_A": 1.18, "neighbours_A": {"Ir": [2.03, 2.06]}, "next_atom_beyond_those_A": 2.7, "Voronoi_volume_A3": 15.3, "from_the_nearest_Ir_site_A": 1.06, "Bader_charge_e": -0.66}, "emptiest_Ir_site_before_it_was_emptied": {"height_A": 1.09, "neighbours_A": {"Ir": [2.72, 2.72, 2.72, 2.74, 2.74, 2.74, 2.77, 2.77, 2.78, 2.78]}, "next_atom_beyond_those_A": 3.46, "Voronoi_volume_A3": 16.6}, "nearest_atom_to_that_site_now_A": 2.35, "F_to_that_A": 3.87, "over_the_lowest_form_eV": {"r²SCAN": 1.43}}], "lowest_form_over_the_lowest_state_of_F_here_eV": {"r²SCAN": 0.94, "PBEsol": 1.1, "RPBE": 0.8}, "main_hops": [{"hop": 1, "between_forms": ["H", "one that isn't listed"], "atoms_that_move_A": [["Ir", 1.16]], "Ir_at_the_top": {"height_A": 0.7, "neighbours_A": {"F": [2.15], "Ir": [2.53, 2.68, 2.71, 2.73, 2.74, 2.88]}, "next_atom_beyond_those_A": 3.03, "Voronoi_volume_A3": 15.3, "Bader_charge_e": 0.24}, "top_over_the_lowest_form_eV": {"r²SCAN": 1.57}}, {"hop": 2, "between_forms": ["C", "G"], "atoms_that_move_A": [["Ir", 1.66], ["F", 1.26]], "F_at_the_top": {"height_A": 0.5, "neighbours_A": {"Ir": [2.17, 2.22]}, "next_atom_beyond_those_A": 2.84, "Voronoi_volume_A3": 17.3, "Bader_charge_e": -0.65}, "top_over_its_two_ends_eV": {"r²SCAN": [1.08, 0.22]}, "top_over_the_lowest_form_eV": {"r²SCAN": 1.59}}, {"hop": 3, "between_forms": ["one that isn't listed", "one that isn't listed"], "atoms_that_move_A": [["Ir", 2.49], ["Ir", 1.19], ["F", 1.07]], "F_at_the_top": {"height_A": 0.87, "neighbours_A": {"Ir": [2.12, 2.13]}, "next_atom_beyond_those_A": 2.87, "Voronoi_volume_A3": 16.8, "Bader_charge_e": -0.66}, "top_over_the_lowest_form_eV": {"r²SCAN": 1.6}}, {"hop": 4, "between_forms": ["D", "H"], "atoms_that_move_A": [["F", 2.58]], "F_at_the_top": {"height_A": 1.29, "neighbours_A": {"Ir": [2.01]}, "next_atom_beyond_those_A": 2.47, "Voronoi_volume_A3": 15.3, "Bader_charge_e": -0.65}, "top_over_its_two_ends_eV": {"r²SCAN": [0.98, 0.19]}, "top_over_the_lowest_form_eV": {"r²SCAN": 1.62}}, {"hop": 5, "between_forms": ["C", "one that isn't listed"], "atoms_that_move_A": [["Ir", 2.31]], "Ir_at_the_top": {"height_A": 1.23, "neighbours_A": {"Ir": [2.45, 2.46, 2.48]}, "next_atom_beyond_those_A": 2.87, "Voronoi_volume_A3": 18.4, "Bader_charge_e": 0.01}, "top_over_the_lowest_form_eV": {"r²SCAN": 1.64}}, {"hop": 6, "between_forms": ["F", "E"], "atoms_that_move_A": [["Ir", 2.27], ["Ir", 1.16]], "Ir_at_the_top": {"height_A": 1.41, "neighbours_A": {"F": [2.06]}, "next_atom_beyond_those_A": 2.53, "Voronoi_volume_A3": 16.5, "Bader_charge_e": 0.25}, "top_over_its_two_ends_eV": {"r²SCAN": [0.44, 0.72]}, "top_over_the_lowest_form_eV": {"r²SCAN": 1.66}}], "lowest_route_along_[001]": {"hops_in_a_repeat": 15, "repeat_A": {"[001]": 3.85, "[1-30]": 0.0}, "highest_hop": 6, "migration_barrier_eV": {"r²SCAN": 1.66, "PBEsol": 1.75, "RPBE": 1.59}}, "lowest_route_along_[1-30]": {"hops_in_a_repeat": 12, "repeat_A": {"[001]": 0.0, "[1-30]": 6.08}, "highest_hop": 4, "migration_barrier_eV": {"r²SCAN": 1.62, "PBEsol": 1.7, "RPBE": 1.55}}}, {"defect": "F as an interstitial", "searched": {"PET-MAD": {"starts": 69, "forms": 16, "paths": 209}, "r²SCAN": {"forms": 3, "paths": 3, "further_tops_looked_at": 20}}, "forms": [{"form": "A", "F": {"height_A": 1.13, "neighbours_A": {"Ir": [2.07, 2.25, 2.27]}, "next_atom_beyond_those_A": 2.53, "Voronoi_volume_A3": 13.7, "Bader_charge_e": -0.67}, "host_atoms_well_off_their_sites": 1, "over_the_lowest_form_eV": {"r²SCAN": 0.0}}, {"form": "B", "F": {"height_A": 0.43, "neighbours_A": {"Ir": [2.1, 2.23, 2.28, 2.28]}, "next_atom_beyond_those_A": 2.65, "Voronoi_volume_A3": 11.9, "Bader_charge_e": -0.68}, "over_the_lowest_form_eV": {"r²SCAN": 0.9}}, {"form": "C", "F": {"height_A": 0.52, "neighbours_A": {"Ir": [2.03, 2.22, 2.22, 2.26]}, "next_atom_beyond_those_A": 2.63, "Voronoi_volume_A3": 12.8, "Bader_charge_e": -0.69}, "over_the_lowest_form_eV": {"r²SCAN": 0.98}}], "lowest_form_over_the_lowest_state_of_F_here_eV": {"r²SCAN": 0.1, "PBEsol": 0.0, "RPBE": 0.18}, "main_hops": [{"hop": 1, "between_forms": ["B", "C"], "atoms_that_move_A": [["F", 1.34]], "F_at_the_top": {"height_A": 0.46, "neighbours_A": {"Ir": [2.0, 2.24, 2.39, 2.42, 2.5, 2.64]}, "next_atom_beyond_those_A": 2.82, "Voronoi_volume_A3": 12.4, "Bader_charge_e": -0.68}, "top_over_its_two_ends_eV": {"r²SCAN": [0.11, 0.03]}, "top_over_the_lowest_form_eV": {"r²SCAN": 1.01}}, {"hop": 2, "between_forms": ["B", "B"], "atoms_that_move_A": [["F", 3.16]], "F_at_the_top": {"height_A": 0.12, "neighbours_A": {"Ir": [1.97, 2.18, 2.26, 2.36, 2.59]}, "next_atom_beyond_those_A": 2.86, "Voronoi_volume_A3": 13.2, "Bader_charge_e": -0.68}, "top_over_its_two_ends_eV": {"r²SCAN": [0.48, 0.48]}, "top_over_the_lowest_form_eV": {"r²SCAN": 1.38}}, {"hop": 3, "between_forms": ["C", "B"], "atoms_that_move_A": [["F", 3.61]], "F_at_the_top": {"height_A": 0.1, "neighbours_A": {"Ir": [2.06, 2.1, 2.16, 2.45, 2.45]}, "next_atom_beyond_those_A": 2.85, "Voronoi_volume_A3": 12.6, "Bader_charge_e": -0.69}, "top_over_its_two_ends_eV": {"r²SCAN": [1.27, 1.35]}, "top_over_the_lowest_form_eV": {"r²SCAN": 2.25}}], "lowest_route_along_[001]": {"hops_in_a_repeat": 2, "repeat_A": {"[001]": 3.84, "[1-30]": 0.0}, "highest_hop": 3, "migration_barrier_eV": {"r²SCAN": 2.25, "PBEsol": 2.31, "RPBE": 2.11}}, "lowest_route_along_[1-30]": {"hops_in_a_repeat": 2, "repeat_A": {"[001]": 0.0, "[1-30]": 6.08}, "highest_hop": 2, "migration_barrier_eV": {"r²SCAN": 1.38, "PBEsol": 1.39, "RPBE": 1.29}}}], "result": {"in the perfect crystal": {"carried_in_r²SCAN_by": "F in place of Ir, with one Ir vacancy", "activation_energy_eV": {"r²SCAN": 2.94, "PBEsol": 3.27, "RPBE": 2.81}}, "along [001]": {"carried_in_r²SCAN_by": "F as an interstitial", "activation_energy_eV": {"r²SCAN": 2.35, "PBEsol": 2.31, "RPBE": 2.29}}, "along [1-30]": {"carried_in_r²SCAN_by": "F as an interstitial", "activation_energy_eV": {"r²SCAN": 1.48, "PBEsol": 1.39, "RPBE": 1.47}}, "segregation_energy_eV_negative_if_bound": {"r²SCAN": -1.74, "PBEsol": -1.67, "RPBE": -1.65}, "easiest_top_over_the_lowest_state_in_the_perfect_crystal_eV": {"r²SCAN": -0.26, "PBEsol": -0.29, "RPBE": -0.18}, "easiest_direction_less_the_perfect_crystal_eV": {"r²SCAN": -1.46, "PBEsol": -1.88, "RPBE": -1.33}, "agreement": "The methods agree on the sign. In r²SCAN, PBEsol and RPBE the activation energy is lower along the boundary. They span 0.55 eV, or 29% of the largest.", "with_the_segregation_energy_counted": {"about": "That difference plus the segregation energy is the change in the activation energy of the flux of F, while it's dilute and in equilibrium with the perfect crystal. A strongly bound one soon fills its sites, and then gains less.", "easiest_direction_less_the_perfect_crystal_eV": {"r²SCAN": -3.2, "PBEsol": -3.56, "RPBE": -2.99}, "agreement": "The methods agree on the sign. In r²SCAN, PBEsol and RPBE that flux has a lower activation energy along the boundary. They span 0.57 eV, or 16% of the largest."}, "log10_rates": {"about": "The common logarithm of (kT/h) exp(−E/kT), per second, with that activation energy as E. The prefactor is assumed, and entropies and correlation are left out, so it may be off by a few powers of ten.", "at_100_C": {"easiest direction": {"r²SCAN": -7.1, "PBEsol": -5.9, "RPBE": -7.0, "spread": 1.2}, "perfect crystal": {"r²SCAN": -26.8, "PBEsol": -31.3, "RPBE": -25.1, "spread": 6.2}}, "at_400_C": {"easiest direction": {"r²SCAN": 2.1, "PBEsol": 2.7, "RPBE": 2.1, "spread": 0.6}, "perfect crystal": {"r²SCAN": -8.9, "PBEsol": -11.3, "RPBE": -7.9, "spread": 3.4}}}}, "structures": {"of": "F as an interstitial, at the boundary, relaxed in r²SCAN", "cell_A": [[7.69, 6.0794, 0.0], [-7.69, 6.0794, 0.0], [0.0, 0.0, 27.5599]], "boundary_at_z_A": 13.78, "symbols": "Ir Ir Ir Ir Ir Ir Ir Ir Ir Ir Ir Ir Ir Ir Ir Ir Ir Ir Ir Ir Ir Ir Ir Ir Ir Ir Ir Ir Ir Ir Ir Ir Ir Ir Ir Ir Ir Ir Ir Ir Ir Ir Ir Ir Ir Ir Ir Ir Ir Ir Ir Ir Ir Ir Ir Ir Ir Ir Ir Ir Ir Ir Ir Ir Ir Ir Ir Ir Ir Ir Ir Ir Ir Ir Ir Ir Ir Ir Ir Ir Ir Ir Ir Ir Ir Ir Ir Ir Ir Ir Ir Ir Ir Ir Ir Ir Ir Ir Ir Ir Ir Ir Ir Ir Ir Ir Ir Ir Ir Ir Ir Ir Ir Ir Ir Ir Ir Ir Ir Ir Ir Ir Ir Ir Ir Ir Ir Ir Ir Ir Ir Ir Ir Ir Ir Ir Ir Ir Ir Ir Ir Ir Ir Ir Ir Ir Ir Ir Ir Ir Ir Ir Ir Ir Ir Ir Ir Ir Ir Ir Ir Ir Ir Ir Ir Ir Ir Ir Ir Ir Ir Ir Ir Ir Ir Ir F", "lowest_form_A": [[-0.96, 8.61, 0.59], [-2.88, 6.67, 1.09], [-0.96, 10.94, 1.81], [-0.96, 7.9, 25.75], [-2.88, 9.71, 26.47], [-0.96, 11.64, 26.97], [2.88, 2.53, 0.59], [0.96, 0.59, 1.09], [2.88, 4.87, 1.81], [2.88, 1.83, 25.75], [0.96, 3.63, 26.47], [2.88, 5.57, 26.97], [2.88, 8.61, 0.59], [0.96, 6.67, 1.09], [2.88, 10.94, 1.81], [2.88, 7.9, 25.75], [0.96, 9.71, 26.47], [2.88, 11.64, 26.97], [6.73, 8.61, 0.59], [4.81, 6.67, 1.09], [6.73, 10.94, 1.81], [6.73, 7.9, 25.75], [4.81, 9.71, 26.47], [6.73, 11.64, 26.97], [-2.88, 9.1, 2.31], [-0.96, 7.31, 2.91], [-2.88, 11.54, 3.53], [-0.96, 9.72, 4.18], [-2.88, 7.91, 4.75], [-0.96, 12.16, 5.35], [-2.88, 10.35, 5.96], [-0.96, 8.51, 6.59], [-2.88, 6.71, 7.16], [-0.96, 10.95, 7.79], [-2.9, 9.14, 8.39], [-0.96, 7.32, 9.0], [-2.89, 11.58, 9.58], [-0.97, 9.76, 10.22], [-2.89, 7.92, 10.83], [-0.93, 6.11, 11.42], [-2.89, 10.35, 11.96], [-0.96, 8.55, 12.63], [-2.76, 6.66, 13.16], [-2.89, 9.6, 14.37], [-0.96, 11.51, 14.89], [-2.83, 7.28, 15.62], [-1.0, 9.08, 16.14], [-2.89, 10.89, 16.72], [-0.96, 6.67, 17.35], [-2.89, 8.49, 18.02], [-0.96, 10.31, 18.56], [-2.89, 6.05, 19.16], [-0.95, 7.87, 19.77], [-2.87, 9.73, 20.4], [-0.96, 11.52, 20.97], [-2.88, 7.28, 21.6], [-0.96, 9.1, 22.21], [-2.89, 10.93, 22.82], [-0.96, 6.66, 23.38], [-2.88, 8.48, 24.03], [-0.96, 10.34, 24.65], [-2.88, 12.13, 25.25], [0.96, 3.02, 2.31], [2.88, 1.23, 2.91], [0.96, 5.46, 3.53], [2.88, 3.65, 4.17], [0.96, 1.83, 4.75], [2.88, 6.08, 5.35], [0.96, 4.27, 5.96], [2.88, 2.44, 6.57], [0.96, 0.64, 7.16], [2.88, 4.87, 7.78], [0.97, 3.06, 8.38], [2.88, 1.23, 8.99], [0.96, 5.5, 9.58], [2.88, 3.66, 10.2], [0.96, 1.84, 10.83], [2.88, 0.1, 11.46], [0.96, 4.27, 11.96], [2.88, 2.51, 12.67], [0.83, 0.58, 13.16], [0.97, 3.52, 14.37], [2.88, 5.45, 14.88], [0.9, 1.2, 15.62], [2.88, 3.04, 16.15], [0.96, 4.81, 16.72], [2.88, 0.63, 17.43], [0.97, 2.41, 18.02], [2.88, 4.24, 18.56], [0.96, -0.03, 19.16], [2.88, 1.81, 19.81], [0.94, 3.65, 20.4], [2.88, 5.44, 20.98], [0.96, 1.2, 21.6], [2.88, 3.02, 22.21], [0.96, 4.85, 22.82], [2.88, 0.59, 23.38], [0.96, 2.4, 24.03], [2.88, 4.26, 24.65], [0.96, 6.05, 25.25], [0.96, 9.1, 2.31], [2.88, 7.31, 2.91], [0.96, 11.53, 3.54], [2.88, 9.72, 4.18], [0.96, 7.91, 4.75], [2.88, 12.16, 5.35], [0.96, 10.35, 5.97], [2.88, 8.5, 6.6], [0.96, 6.71, 7.16], [2.88, 10.95, 7.79], [0.96, 9.14, 8.41], [2.88, 7.3, 9.01], [0.96, 11.58, 9.58], [2.88, 9.77, 10.22], [0.97, 7.91, 10.84], [2.88, 6.09, 11.43], [0.94, 10.37, 11.99], [2.88, 8.5, 12.69], [0.97, 6.6, 13.19], [0.84, 9.49, 14.38], [2.88, 10.86, 13.68], [0.95, 7.22, 15.62], [2.88, 9.13, 16.09], [0.94, 10.9, 16.71], [2.88, 6.66, 17.34], [0.97, 8.49, 17.97], [2.88, 10.31, 18.51], [0.96, 6.06, 19.16], [2.88, 7.87, 19.77], [0.96, 9.72, 20.4], [2.88, 11.51, 20.97], [0.96, 7.28, 21.59], [2.88, 9.1, 22.21], [0.96, 10.93, 22.81], [2.88, 6.67, 23.38], [0.96, 8.48, 24.03], [2.88, 10.34, 24.65], [0.96, 12.13, 25.25], [4.81, 9.1, 2.31], [6.73, 7.31, 2.91], [4.8, 11.53, 3.54], [6.73, 9.72, 4.18], [4.8, 7.91, 4.75], [6.73, 12.16, 5.35], [4.8, 10.35, 5.97], [6.72, 8.51, 6.59], [4.81, 6.71, 7.16], [6.72, 10.95, 7.79], [4.8, 9.14, 8.41], [6.72, 7.32, 9.0], [4.8, 11.58, 9.58], [6.73, 9.76, 10.22], [4.79, 7.91, 10.84], [6.69, 6.11, 11.42], [4.82, 10.37, 11.99], [6.72, 8.55, 12.63], [4.79, 6.6, 13.19], [4.93, 9.48, 14.38], [6.72, 11.51, 14.89], [4.81, 7.22, 15.62], [6.76, 9.08, 16.14], [4.82, 10.9, 16.71], [6.72, 6.66, 17.35], [4.79, 8.49, 17.97], [6.73, 10.31, 18.56], [4.8, 6.06, 19.16], [6.72, 7.87, 19.77], [4.8, 9.72, 20.39], [6.72, 11.52, 20.97], [4.8, 7.28, 21.59], [6.72, 9.1, 22.21], [4.8, 10.93, 22.81], [6.72, 6.66, 23.38], [4.8, 8.48, 24.03], [6.73, 10.34, 24.65], [4.81, 12.13, 25.25], [-4.82, 6.44, 14.91]], "top_of_the_easiest_route_A": [[-0.96, 8.61, 0.59], [-2.88, 6.67, 1.09], [-0.96, 10.94, 1.81], [-0.96, 7.9, 25.75], [-2.88, 9.71, 26.47], [-0.96, 11.64, 26.97], [2.88, 2.53, 0.59], [0.96, 0.59, 1.09], [2.88, 4.87, 1.81], [2.88, 1.83, 25.75], [0.96, 3.63, 26.47], [2.88, 5.57, 26.97], [2.88, 8.61, 0.59], [0.96, 6.67, 1.09], [2.88, 10.94, 1.81], [2.88, 7.9, 25.75], [0.96, 9.71, 26.47], [2.88, 11.64, 26.97], [6.73, 8.61, 0.59], [4.81, 6.67, 1.09], [6.73, 10.94, 1.81], [6.73, 7.9, 25.75], [4.81, 9.71, 26.47], [6.73, 11.64, 26.97], [-2.88, 9.11, 2.31], [-0.96, 7.32, 2.91], [-2.88, 11.56, 3.53], [-0.96, 9.75, 4.18], [-2.88, 7.95, 4.74], [-0.96, 12.2, 5.35], [-2.89, 10.4, 5.96], [-0.96, 8.56, 6.59], [-2.88, 6.77, 7.16], [-0.96, 11.02, 7.79], [-2.88, 9.22, 8.39], [-0.96, 7.38, 9.0], [-2.89, 11.66, 9.57], [-0.96, 9.85, 10.22], [-2.88, 8.02, 10.81], [-0.92, 6.21, 11.42], [-2.88, 10.44, 11.97], [-0.92, 8.63, 12.64], [-2.69, 6.8, 13.16], [-2.87, 9.51, 14.36], [-0.97, 11.45, 14.85], [-2.86, 7.16, 15.64], [-0.96, 9.02, 16.12], [-2.89, 10.82, 16.69], [-0.95, 6.59, 17.36], [-2.88, 8.42, 17.99], [-0.97, 10.24, 18.56], [-2.88, 6.0, 19.18], [-0.96, 7.82, 19.78], [-2.89, 9.66, 20.41], [-0.96, 11.46, 20.98], [-2.88, 7.24, 21.6], [-0.96, 9.06, 22.22], [-2.88, 10.9, 22.82], [-0.96, 6.64, 23.39], [-2.88, 8.46, 24.03], [-0.96, 10.32, 24.65], [-2.88, 12.12, 25.25], [0.96, 3.04, 2.31], [2.88, 1.24, 2.91], [0.96, 5.48, 3.53], [2.88, 3.68, 4.17], [0.96, 1.87, 4.74], [2.88, 6.13, 5.34], [0.96, 4.32, 5.96], [2.88, 2.49, 6.58], [0.96, 0.69, 7.16], [2.88, 4.93, 7.77], [0.96, 3.14, 8.39], [2.88, 1.31, 8.98], [0.96, 5.58, 9.57], [2.88, 3.78, 10.21], [0.95, 1.94, 10.81], [2.88, 0.16, 11.31], [0.94, 4.36, 11.98], [2.88, 2.68, 12.61], [0.75, 0.73, 13.16], [0.95, 3.43, 14.36], [2.88, 5.37, 14.84], [0.92, 1.08, 15.64], [2.88, 2.93, 16.1], [0.96, 4.74, 16.69], [2.88, 0.55, 17.38], [0.97, 2.34, 17.99], [2.88, 4.14, 18.56], [0.96, -0.08, 19.18], [2.88, 1.74, 19.8], [0.97, 3.58, 20.41], [2.88, 5.38, 20.98], [0.96, 1.16, 21.6], [2.89, 2.98, 22.23], [0.96, 4.82, 22.82], [2.88, 0.56, 23.39], [0.96, 2.38, 24.03], [2.88, 4.24, 24.66], [0.96, 6.04, 25.25], [0.96, 9.12, 2.31], [2.88, 7.32, 2.91], [0.96, 11.56, 3.53], [2.88, 9.75, 4.18], [0.96, 7.95, 4.74], [2.88, 12.2, 5.35], [0.96, 10.39, 5.97], [2.88, 8.56, 6.59], [0.96, 6.77, 7.16], [2.88, 11.01, 7.79], [0.96, 9.21, 8.41], [2.88, 7.38, 9.0], [0.96, 11.66, 9.59], [2.88, 9.85, 10.25], [0.98, 8.01, 10.84], [2.88, 6.2, 11.45], [0.95, 10.47, 12.0], [2.88, 8.63, 12.66], [0.98, 6.69, 13.2], [0.98, 9.52, 14.4], [2.9, 11.24, 15.19], [0.97, 7.17, 15.63], [2.88, 8.94, 16.17], [0.92, 10.81, 16.76], [2.88, 6.55, 17.36], [0.96, 8.41, 18.0], [2.88, 10.24, 18.58], [0.96, 5.98, 19.16], [2.89, 7.81, 19.78], [0.96, 9.67, 20.4], [2.88, 11.47, 20.98], [0.96, 7.24, 21.6], [2.88, 9.06, 22.21], [0.96, 10.9, 22.82], [2.88, 6.64, 23.38], [0.96, 8.46, 24.02], [2.88, 10.32, 24.65], [0.96, 12.12, 25.25], [4.81, 9.12, 2.31], [6.73, 7.32, 2.91], [4.8, 11.56, 3.53], [6.73, 9.75, 4.18], [4.81, 7.95, 4.74], [6.73, 12.2, 5.35], [4.8, 10.39, 5.97], [6.72, 8.56, 6.59], [4.8, 6.77, 7.16], [6.72, 11.02, 7.79], [4.8, 9.21, 8.41], [6.72, 7.38, 9.0], [4.81, 11.66, 9.59], [6.72, 9.85, 10.22], [4.78, 8.01, 10.84], [6.68, 6.21, 11.43], [4.8, 10.47, 12.01], [6.68, 8.63, 12.63], [4.78, 6.69, 13.2], [4.79, 9.52, 14.4], [6.74, 11.45, 14.85], [4.8, 7.16, 15.63], [6.73, 9.02, 16.13], [4.85, 10.81, 16.76], [6.72, 6.59, 17.36], [4.82, 8.41, 18.0], [6.74, 10.24, 18.56], [4.8, 5.98, 19.16], [6.73, 7.82, 19.78], [4.81, 9.67, 20.4], [6.73, 11.46, 20.98], [4.81, 7.24, 21.6], [6.73, 9.06, 22.22], [4.81, 10.9, 22.82], [6.73, 6.64, 23.39], [4.81, 8.46, 24.02], [6.73, 10.32, 24.65], [4.81, 12.12, 25.25], [2.84, 0.32, 13.66]]}, "run_times": ["search for forms and paths on the learned potential PET-MAD, 23 runs (107 to 177 atoms): 2 to 968 s each on 8 vCPUs (AMD EPYC, Intel Xeon).", "search for forms and paths on the learned potential PET-MAD, 2 runs (175 to 177 atoms): 5,160 to 12,434 s each on 16 vCPUs (AMD EPYC).", "force constants on the learned potential PET-MAD, from which DFT's optimiser starts, 22 runs (175 to 177 atoms): 47 to 349 s each on 8 vCPUs (AMD EPYC, Intel Xeon).", "r²SCAN relaxations of forms, paths and saddles in the DFT code, 25 runs (175 to 177 atoms): 19 to 134 s each on one H100.", "r²SCAN single point, with a search for lower electronic states, in the DFT code, 25 runs (107 to 177 atoms): 45 to 82 s each on one H100.", "PBEsol stresses of the perfect crystal, for its lattice, in the DFT code (1 atoms): 5 s on 16 vCPUs (AMD EPYC).", "PBEsol single point, with a search for lower electronic states, in the DFT code, 13 runs (107 to 177 atoms): 24 to 47 s each on one H100.", "RPBE stresses of the perfect crystal, for its lattice, in the DFT code (1 atoms): 5 s on 16 vCPUs (AMD EPYC).", "RPBE single point, with a search for lower electronic states, in the DFT code, 13 runs (107 to 177 atoms): 27 to 47 s each on one H100.", "r²SCAN relaxations of forms, paths and saddles in the DFT code, 4 runs (175 to 177 atoms): 300 to 5,169 s each on 16 vCPUs (AMD EPYC, Intel Xeon).", "r²SCAN single point, with a search for lower electronic states, in the DFT code, 2 runs (108 to 176 atoms): 49 to 62 s each on one H200.", "PBEsol single point, with a search for lower electronic states, in the DFT code, 2 runs (108 to 176 atoms): 22 to 33 s each on one H200.", "RPBE single point, with a search for lower electronic states, in the DFT code, 2 runs (108 to 176 atoms): 22 to 34 s each on one H200.", "r²SCAN relaxations of forms, paths and saddles in the DFT code, 9 runs (107 to 109 atoms): 158 to 3,020 s each on 8 vCPUs (AMD EPYC 9755, Intel Xeon).", "r²SCAN single point, with a search for lower electronic states, in the DFT code (108 atoms): 1,274 s on 16 vCPUs (Intel Xeon).", "PBEsol single point, with a search for lower electronic states, in the DFT code (108 atoms): 143 s on 16 vCPUs (Intel Xeon).", "RPBE single point, with a search for lower electronic states, in the DFT code (108 atoms): 128 s on 16 vCPUs (AMD EPYC)."]}